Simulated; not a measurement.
{"series": "Local modes of As_Si–C_Si(+1) across hosts", "what_changes": "the host", "about": "These values are gathered from the members' own records, and the series may have further members that aren't given here. A pair of members is compared in the methods that have both. The methods disagree on it if two put it in opposite orders, each by more than any stated margin, and it's otherwise too close to tell if one is within that margin. Signs are counted likewise. A percentage is null where the mean size is within the margin. Agreement between methods doesn't show that they're right.", "quantities": [{"quantity": "the harmonic wavenumber of the highest local vibrational mode of the defect's light atoms and their neighbours, in cm⁻¹", "methods_and_checks": ["Plane-wave PAW DFT in VASP, by finite displacements, in cells of 64 to 224 sites. Each method relaxes the defect itself, on one fixed lattice. A mode counts as local only outside the host's phonon bands, so a defect with none may still vibrate faster than one whose mode lies in a gap between them. Another method's value is for the mode that is highest in r²SCAN, though it may not be that method's own highest. It's r²SCAN's value times their ratio, which may be from a smaller cell or fewer k-points. A small v is a vacancy. For modes of heavier atoms, r²SCAN passed a check against 45 measured lines in semiconductors, with none in an oxide. It found no mode for one. Its harmonic values of the rest were 2.0% off on average and 9% at worst, and its changes between defects in one host were 8% off, with the right sign in 269 of the 270 that were over 3%. HSE06 was about 2% off, and PBEsol and RPBE 3 to 4% too low."], "members": [{"member": "4H-SiC", "note": "In r²SCAN it lies in the gap between the host's phonon bands, from 627 to 740 cm⁻¹. It's mostly a motion of the atoms about the light ones.", "r²SCAN": 721.0, "HSE06": 736.0, "PBEsol": 722.0, "RPBE": 724.0}, {"member": "α-quartz SiO₂", "note": "In r²SCAN it lies 24% above the host's phonon bands. The light atom with the largest share is C (67%), which is nearest to O at 1.28 Å and O at 1.28 Å.", "r²SCAN": 1515.0, "HSE06": 1556.0, "PBEsol": 1492.0, "RPBE": 1455.0}], "agreement": {"margin": 10.0, "all methods": {"on_each_member's_sign": {"agree": 2, "disagree": 0}, "on_each_pair's_order": {"agree": 1, "disagree": 0}}, "HSE06 against r²SCAN": {"on_each_member's_sign": {"agree": 2, "disagree": 0}, "on_each_pair's_order": {"agree": 1, "disagree": 0}, "mean_difference": 28.0, "mean_absolute_difference_as_percent_of_the_mean_size": 2.5, "mean_absolute_difference_in_changes_between_members_as_percent_of_their_mean_size": 3.3}, "PBEsol against r²SCAN": {"on_each_member's_sign": {"agree": 2, "disagree": 0}, "on_each_pair's_order": {"agree": 1, "disagree": 0}, "mean_difference": -11.0, "mean_absolute_difference_as_percent_of_the_mean_size": 1.1, "mean_absolute_difference_in_changes_between_members_as_percent_of_their_mean_size": 3.0}, "RPBE against r²SCAN": {"on_each_member's_sign": {"agree": 2, "disagree": 0}, "on_each_pair's_order": {"agree": 1, "disagree": 0}, "mean_difference": -28.5, "mean_absolute_difference_as_percent_of_the_mean_size": 2.8, "mean_absolute_difference_in_changes_between_members_as_percent_of_their_mean_size": 7.9}}}]}